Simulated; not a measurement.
{"series": "Reactions with AlCl3 in the gas: exchange of ligands, by its Al–Cl, at a precursor's H", "what_changes": "the precursor, which may be a fragment of one or the product of its earlier exchanges, and may never have been made", "about": "These values are gathered from the members' own records, and the series may have further members that aren't given here. A pair of members is compared in the methods that have both. The methods disagree on it if two put it in opposite orders, each by more than any stated margin, and it's otherwise too close to tell if one is within that margin. Signs are counted likewise. A percentage is null where the mean size is within the margin. Agreement between methods doesn't show that they're right.", "quantities": [{"quantity": "the reaction's enthalpy at 298 K, in kJ/mol", "methods_and_checks": ["Single points in def2-TZVPD in PySCF, on ωB97X-D3(BJ) structures (or in a few cases ωB97X-V's) that the learned potential OrbMol-v2 proposed, with harmonic thermal terms. Each is one reaction of free molecules in the gas, which was listed by rule, and the pair may react faster in another way. Against measurements on small molecules, ωB97M-V missed three of our five marks. Its reaction enthalpies are off by 7 kJ/mol on average (8%) in 27 cases with no transition metal, which passed, and by 20 (24%) in 14 with one, which missed. Its 16 rates of abstraction are off threefold on average, which passed. Its 12 other rates are off twentyfold, and their changes between like cases by 106%, which missed. The worst are its only two of transition metals: Ti(NMe2)4 with NH3 is ten million times too slow, for no known reason, and Fe(CO)4 with H2, which changes spin, 20,000 times too fast. Its 20 activation energies are off by 7 kJ/mol (42%), which missed. In that order CCSD(T), which lacks that Ti case, is off by 6%, 16%, elevenfold, eightfold and 21%. Four more cases have no calculated rate. Nearly all the rates are of silanes and germanes, and none is of Mo, W, Ru, Rh or Ir, nor of an exchange between centres, a silylation, an addition to an oxo or a transfer of O."], "members": [{"member": "GeH4 + AlCl3 → GeH3Cl + AlHCl2", "ωB97M-V": 78.8, "PW6B95-D3(BJ)": 78.0, "PBE0-D3(BJ)": 78.4, "r²SCAN-D4": 84.1}, {"member": "IrH(CO)4 + AlCl3 → IrCl(CO)4 + AlHCl2", "note": "Its own record has doubts.", "ωB97M-V": 148.9, "PW6B95-D3(BJ)": 147.0, "PBE0-D3(BJ)": 152.6, "r²SCAN-D4": 156.5}, {"member": "MoH2(EtCp)2 + AlCl3 → MoH(EtCp)2Cl + AlHCl2 (EtCp is ethylcyclopentadienyl, C7H9)", "note": "Its own record has doubts.", "ωB97M-V": 78.3, "PW6B95-D3(BJ)": 73.0, "PBE0-D3(BJ)": 79.3, "r²SCAN-D4": 81.7}, {"member": "MoH2Cp2 + AlCl3 → MoHCp2Cl + AlHCl2 (Cp is cyclopentadienyl, C5H5)", "note": "Its own record has doubts.", "ωB97M-V": 83.8, "PW6B95-D3(BJ)": 79.1, "PBE0-D3(BJ)": 84.6, "r²SCAN-D4": 86.1}, {"member": "MoHCp(CO)3 + AlCl3 → MoCpCl(CO)3 + AlHCl2 (Cp is cyclopentadienyl, C5H5)", "ωB97M-V": 104.6, "PW6B95-D3(BJ)": 104.7, "PBE0-D3(BJ)": 114.4, "r²SCAN-D4": 116.7}, {"member": "NbH3Cp2 + AlCl3 → NbH2Cp2Cl + AlHCl2 (Cp is cyclopentadienyl, C5H5)", "note": "Its own record has doubts.", "ωB97M-V": 66.3, "PW6B95-D3(BJ)": 61.7, "PBE0-D3(BJ)": 66.3, "r²SCAN-D4": 69.1}, {"member": "RhH(CO)4 + AlCl3 → RhCl(CO)4 + AlHCl2", "ωB97M-V": 138.1, "PW6B95-D3(BJ)": 136.1, "PBE0-D3(BJ)": 143.8, "r²SCAN-D4": 149.3}, {"member": "SiH(N(CH3)2)3 + AlCl3 → SiCl(N(CH3)2)3 + AlHCl2", "note": "Its own record has doubts.", "ωB97M-V": 23.6, "PW6B95-D3(BJ)": 25.2, "PBE0-D3(BJ)": 25.2, "r²SCAN-D4": 28.9}, {"member": "SiH2Cl2 + AlCl3 → SiHCl3 + AlHCl2", "ωB97M-V": 49.5, "PW6B95-D3(BJ)": 50.9, "PBE0-D3(BJ)": 50.3, "r²SCAN-D4": 52.9}, {"member": "SiH2I2 + AlCl3 → SiHClI2 + AlHCl2", "ωB97M-V": 55.7, "PW6B95-D3(BJ)": 55.8, "PBE0-D3(BJ)": 56.0, "r²SCAN-D4": 59.7}, {"member": "SiH3N(CH3)2 + AlCl3 → SiH2ClN(CH3)2 + AlHCl2", "note": "Its own record has doubts.", "ωB97M-V": 29.9, "PW6B95-D3(BJ)": 31.1, "PBE0-D3(BJ)": 30.3, "r²SCAN-D4": 33.8}, {"member": "SiHCl3 + AlCl3 → SiCl4 + AlHCl2", "ωB97M-V": 56.2, "PW6B95-D3(BJ)": 58.1, "PBE0-D3(BJ)": 57.4, "r²SCAN-D4": 60.2}, {"member": "TaH3Cp2 + AlCl3 → TaH2Cp2Cl + AlHCl2 (Cp is cyclopentadienyl, C5H5)", "note": "Its own record has doubts.", "ωB97M-V": 59.3, "PW6B95-D3(BJ)": 55.8, "PBE0-D3(BJ)": 60.5, "r²SCAN-D4": 63.9}, {"member": "WH2Cp2 + AlCl3 → WHCp2Cl + AlHCl2 (Cp is cyclopentadienyl, C5H5)", "note": "Its own record has doubts.", "ωB97M-V": 78.3, "PW6B95-D3(BJ)": 75.0, "PBE0-D3(BJ)": 79.7, "r²SCAN-D4": 82.3}], "agreement": {"margin": 4.0, "all methods": {"on_each_member's_sign": {"agree": 14, "disagree": 0}, "on_each_pair's_order": {"agree": 82, "disagree": 0, "too_close_to_tell": 9}}, "PW6B95-D3(BJ) against ωB97M-V": {"on_each_member's_sign": {"agree": 14, "disagree": 0}, "on_each_pair's_order": {"agree": 83, "disagree": 0, "too_close_to_tell": 8}, "mean_difference": -1.41, "mean_absolute_difference_as_percent_of_the_mean_size": 3.1, "mean_absolute_difference_in_changes_between_members_as_percent_of_their_mean_size": 7.4}, "PBE0-D3(BJ) against ωB97M-V": {"on_each_member's_sign": {"agree": 14, "disagree": 0}, "on_each_pair's_order": {"agree": 85, "disagree": 0, "too_close_to_tell": 6}, "mean_difference": 1.96, "mean_absolute_difference_as_percent_of_the_mean_size": 2.7, "mean_absolute_difference_in_changes_between_members_as_percent_of_their_mean_size": 6.5}, "r²SCAN-D4 against ωB97M-V": {"on_each_member's_sign": {"agree": 14, "disagree": 0}, "on_each_pair's_order": {"agree": 83, "disagree": 0, "too_close_to_tell": 8}, "mean_difference": 5.28, "mean_absolute_difference_as_percent_of_the_mean_size": 7.0, "mean_absolute_difference_in_changes_between_members_as_percent_of_their_mean_size": 7.6}}}, {"quantity": "the enthalpy of the fastest path's highest saddle over the free reactants at 298 K, in kJ/mol", "methods_and_checks": ["Single points in def2-TZVPD in PySCF, on ωB97X-D3(BJ) structures (or in a few cases ωB97X-V's) that the learned potential OrbMol-v2 proposed, with harmonic thermal terms. Each is one reaction of free molecules in the gas, which was listed by rule, and the pair may react faster in another way. Against measurements on small molecules, ωB97M-V missed three of our five marks. Its reaction enthalpies are off by 7 kJ/mol on average (8%) in 27 cases with no transition metal, which passed, and by 20 (24%) in 14 with one, which missed. Its 16 rates of abstraction are off threefold on average, which passed. Its 12 other rates are off twentyfold, and their changes between like cases by 106%, which missed. The worst are its only two of transition metals: Ti(NMe2)4 with NH3 is ten million times too slow, for no known reason, and Fe(CO)4 with H2, which changes spin, 20,000 times too fast. Its 20 activation energies are off by 7 kJ/mol (42%), which missed. In that order CCSD(T), which lacks that Ti case, is off by 6%, 16%, elevenfold, eightfold and 21%. Four more cases have no calculated rate. Nearly all the rates are of silanes and germanes, and none is of Mo, W, Ru, Rh or Ir, nor of an exchange between centres, a silylation, an addition to an oxo or a transfer of O."], "members": [{"member": "GeH4 + AlCl3 → GeH3Cl + AlHCl2", "ωB97M-V": 79.2, "PW6B95-D3(BJ)": 70.2, "PBE0-D3(BJ)": 67.3, "r²SCAN-D4": 72.5}, {"member": "MoH2(EtCp)2 + AlCl3 → MoH(EtCp)2Cl + AlHCl2 (EtCp is ethylcyclopentadienyl, C7H9)", "note": "Its own record has doubts.", "ωB97M-V": 13.3, "PW6B95-D3(BJ)": 2.4, "PBE0-D3(BJ)": 9.8, "r²SCAN-D4": 15.1}, {"member": "MoH2Cp2 + AlCl3 → MoHCp2Cl + AlHCl2 (Cp is cyclopentadienyl, C5H5)", "note": "Its own record has doubts.", "ωB97M-V": 23.1, "PW6B95-D3(BJ)": 11.0, "PBE0-D3(BJ)": 18.5, "r²SCAN-D4": 22.4}, {"member": "MoHCp(CO)3 + AlCl3 → MoCpCl(CO)3 + AlHCl2 (Cp is cyclopentadienyl, C5H5)", "ωB97M-V": 64.9, "PW6B95-D3(BJ)": 59.7, "PBE0-D3(BJ)": 70.2, "r²SCAN-D4": 72.8}, {"member": "NbH3Cp2 + AlCl3 → NbH2Cp2Cl + AlHCl2 (Cp is cyclopentadienyl, C5H5)", "note": "Its own record has doubts.", "ωB97M-V": -3.0, "PW6B95-D3(BJ)": -15.0, "PBE0-D3(BJ)": -11.2, "r²SCAN-D4": -3.6}, {"member": "SiH(N(CH3)2)3 + AlCl3 → SiCl(N(CH3)2)3 + AlHCl2", "note": "Its own record has doubts.", "ωB97M-V": 17.2, "PW6B95-D3(BJ)": 7.0, "PBE0-D3(BJ)": 9.3, "r²SCAN-D4": 12.7}, {"member": "SiH2Cl2 + AlCl3 → SiHCl3 + AlHCl2", "ωB97M-V": 63.7, "PW6B95-D3(BJ)": 55.7, "PBE0-D3(BJ)": 51.7, "r²SCAN-D4": 57.7}, {"member": "SiH2I2 + AlCl3 → SiHClI2 + AlHCl2", "ωB97M-V": 63.5, "PW6B95-D3(BJ)": 51.0, "PBE0-D3(BJ)": 48.2, "r²SCAN-D4": 56.8}, {"member": "SiH3N(CH3)2 + AlCl3 → SiH2ClN(CH3)2 + AlHCl2", "note": "Its own record has doubts.", "ωB97M-V": 20.2, "PW6B95-D3(BJ)": 9.8, "PBE0-D3(BJ)": 7.5, "r²SCAN-D4": 11.0}, {"member": "SiHCl3 + AlCl3 → SiCl4 + AlHCl2", "ωB97M-V": 84.2, "PW6B95-D3(BJ)": 74.0, "PBE0-D3(BJ)": 70.5, "r²SCAN-D4": 75.0}, {"member": "TaH3Cp2 + AlCl3 → TaH2Cp2Cl + AlHCl2 (Cp is cyclopentadienyl, C5H5)", "note": "Its own record has doubts.", "ωB97M-V": 2.9, "PW6B95-D3(BJ)": -9.0, "PBE0-D3(BJ)": -4.0, "r²SCAN-D4": 3.0}, {"member": "WH2Cp2 + AlCl3 → WHCp2Cl + AlHCl2 (Cp is cyclopentadienyl, C5H5)", "note": "Its own record has doubts.", "ωB97M-V": 35.0, "PW6B95-D3(BJ)": 23.4, "PBE0-D3(BJ)": 29.7, "r²SCAN-D4": 33.7}], "agreement": {"margin": 4.0, "all methods": {"on_each_member's_sign": {"agree": 9, "disagree": 0, "too_close_to_tell": 3}, "on_each_pair's_order": {"agree": 55, "disagree": 1, "too_close_to_tell": 10}}, "PW6B95-D3(BJ) against ωB97M-V": {"on_each_member's_sign": {"agree": 9, "disagree": 0, "too_close_to_tell": 3}, "on_each_pair's_order": {"agree": 58, "disagree": 0, "too_close_to_tell": 8}, "mean_difference": -10.3, "mean_absolute_difference_as_percent_of_the_mean_size": 26.4, "mean_absolute_difference_in_changes_between_members_as_percent_of_their_mean_size": 6.4}, "PBE0-D3(BJ) against ωB97M-V": {"on_each_member's_sign": {"agree": 10, "disagree": 0, "too_close_to_tell": 2}, "on_each_pair's_order": {"agree": 56, "disagree": 0, "too_close_to_tell": 10}, "mean_difference": -8.06, "mean_absolute_difference_as_percent_of_the_mean_size": 22.8, "mean_absolute_difference_in_changes_between_members_as_percent_of_their_mean_size": 17.8}, "r²SCAN-D4 against ωB97M-V": {"on_each_member's_sign": {"agree": 10, "disagree": 0, "too_close_to_tell": 2}, "on_each_pair's_order": {"agree": 56, "disagree": 1, "too_close_to_tell": 9}, "mean_difference": -2.93, "mean_absolute_difference_as_percent_of_the_mean_size": 11.6, "mean_absolute_difference_in_changes_between_members_as_percent_of_their_mean_size": 16.1}}}]}